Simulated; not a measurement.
{"material": "I-42m Cu₂CdSiTe₄(001) on P3₁21 Te(10-10)", "family": "junctions of semiconductors and insulators", "design": {"substrate": "Te", "film": "Cu2CdSiTe4", "fit": 1}, "method": "One abrupt interface between two stoichiometric slabs in vacuum, at 0 K, with the film strained to the substrate. Indices are on the axes of each space group's standard setting. Each crystal was relaxed beforehand in r²SCAN+rVV10 in VASP. The learned potential PET-MAD ranked its faces and endings, and with D3 chose the arrangement, and but for magnetic metals and some other magnets set the film's thinning and inner displacements and each slab's far face, which DFT holds as they are. r²SCAN+rVV10 in our DFT code (PAW, 480 eV, dipole correction) relaxed up to 6 Å on each side of the interface, and the same atoms of each slab alone, for up to three pairs of endings. The values are those of the pair with the highest work of separation less the cost of its two cuts, which is the potential's less what the bare slabs gain in DFT. Band edges are those of the unstrained bulk crystals in HSE06, plus any spin–orbit shift from r²SCAN in VASP, lined up by the atoms' potentials in each slab's middle, and followed to the interface along any field there.", "check_against_measurements": {"summary": "The valence offsets were compared with published measurements on 103 pairs, whatever face was measured, and the conduction offsets on 40, many of them derived from measured gaps. They were 0.91 and 0.93 eV off (root mean square). Half of the valence offsets were within 0.38 eV, but 19 missed by over 1 eV, and the worst by 3.9 eV. Sorted afterwards, those with a face that is said to be made neutral by a partly filled plane, or with a warning of a field, did no better than predicting no change, and those with a gap of over 6 eV were about 1.2 eV off. The work and the dipole are unchecked. About a fifth of the library was added after this comparison: most of its magnets, ordered alloys and semimetals, every crystal of over 24 atoms, and those with Pr, Nd or a noble gas.", "properties": {"valence offset": {"bar": "missed, with a mean error in a change of 0.92 eV, against a bar of 0.35 and 1.76 for predicting no change", "least_change_taken_as_resolved": "0.95 eV"}, "conduction offset": {"bar": "missed, with a mean error in a change of 0.70 eV, against a bar of 0.35 and 1.42 for predicting no change", "least_change_taken_as_resolved": "0.95 eV"}}}, "warnings": ["Nothing tests how far the two crystals would react in time, or whether this interface could be grown. Other faces, endings or oxygen contents can give very different values."], "caution": "Some of these results are doubtful; see the notes after them.", "substrate": {"formula": "Te", "space_group": "P3_121", "lattice_lengths_A": [4.467, 4.467, 5.95], "face": "(10-10)", "cells_in_the_ending": 1, "outer_planes_before_relaxing": "Te, Te at 1.0 Å, Te at 2.1 Å", "hse06_gap_eV": 0.41, "r2scan_rvv10_gap_without_spin_orbit_coupling_eV": 0.34, "spin_orbit_coupling_included": true, "bare_ionisation_energy_eV": 4.7, "bare_electron_affinity_eV": 4.29}, "film": {"formula": "Cu2CdSiTe4", "space_group": "I-42m", "lattice_lengths_A": [6.119, 6.119, 11.788], "face": "(001)", "cells_in_the_ending": 1, "outer_planes_before_relaxing": "Cu, Te₂ at 1.4 Å, CdSi at 2.9 Å (the cut goes through a plane of Cu₂, and leaves it partly filled, with Cu)", "on_the_relaxed_bare_face": "each element's outermost atom lies at a depth of 0.0 Å for Cu, 0.0 Å for Te, 1.6 Å for Cd and 1.7 Å for Si", "note": "The lattice lengths are the unstrained crystal's, and the bare levels the strained film's.", "hse06_gap_eV": 1.14, "r2scan_rvv10_gap_without_spin_orbit_coupling_eV": 0.75, "spin_orbit_coupling_included": true, "bare_ionisation_energy_eV": 4.8, "bare_electron_affinity_eV": 3.66}, "fit": "3 cells of Cu₂CdSiTe₄(001) on 4 of Te(10-10), with [010] along [0001], in 106.3 Å² and 168 atoms; the film is strained by −2.7% and −2.8% in the plane and +3.6% along its normal", "values": {"valence_offset_eV": 0.15, "conduction_offset_eV": 0.87, "work_of_separation_J_per_m2": 0.4, "shortest_distance_across_A": 2.54, "interface_dipole_eV": 0.24, "alignment": "between types I and II, as the two valence edges are nearly level"}, "standard_errors": {"valence_offset_eV": 0.2, "conduction_offset_eV": 0.2, "interface_dipole_eV": 0.2}, "definitions": {"valence_offset_eV": "The film's valence edge less the substrate's.", "conduction_offset_eV": "The film's conduction edge less the substrate's.", "work_of_separation_J_per_m2": "The energy to part the interface into two relaxed slabs, with the film still strained.", "shortest_distance_across_A": "The shortest distance between an atom of the substrate and one of the film.", "interface_dipole_eV": "How far joining raises the film's levels against the substrate's, from where a common vacuum level puts them.", "standard_errors": "Rough allowances for tied endings, a field in a slab, charge in r²SCAN's bands or a semimetal's gap on the k-mesh. They aren't statistical, and leave out the method's own error."}, "search": ["the learned potential PET-MAD, with D3's dispersion, relaxed 32 placings, and has a work of separation of 0.42 J/m² for this one", "Te ends, before relaxing and in one cell of its face, in Te, Te at 1.0 Å, Te at 2.1 Å", "Cu₂CdSiTe₄ ends, before relaxing and in one cell of its face, in Cu, Te₂ at 1.4 Å, CdSi at 2.9 Å (the cut goes through a plane of Cu₂, and leaves it partly filled, with Cu)"], "other_endings": [], "bonding": "shortest distance across 2.54 Å (Cu–Te, the film's atom first); contacts within 1.17 times their covalent radii and 0.7 Å of both atoms' shortest: Cu–Te 3.8 per nm² at 2.54–2.81 Å", "structure": {"cell_A": [[0.0, 5.95, 0.0], [-17.866, 0.0, 0.0], [0.0, 0.0, 60.48]], "symbols": "Te Te Te Te Te Te Te Te Te Te Te Te Te Te Te Te Te Te Te Te Te Te Te Te Te Te Te Te Te Te Te Te Te Te Te Te Te Te Te Te Te Te Te Te Te Te Te Te Te Te Te Te Te Te Te Te Te Te Te Te Te Te Te Te Te Te Te Te Te Te Te Te Cu Te Te Cd Si Te Te Cu Cu Te Te Cd Si Te Te Cu Cu Te Te Cd Si Te Te Cu Cu Te Te Cd Si Te Te Cu Cu Te Te Cd Si Te Te Cu Cu Te Te Cd Si Te Te Cu Cu Te Te Cd Si Te Te Cu Cu Te Te Cd Si Te Te Cu Cu Te Te Cd Si Te Te Cu Cu Te Te Cd Si Te Te Cu Cu Te Te Cd Si Te Te Cu Cu Te Te Cd Si Te Te Cu", "substrate_atoms": 72, "positions_from_the_learned_potential_A": [[-10.65, 5.84, 7.21], [-12.33, 1.9, 8.13], [-10.58, 3.88, 9.24], [-12.83, 5.94, 11.13], [-10.12, 1.98, 12.15], [-12.81, 3.97, 13.17], [-10.57, 0.0, 14.99], [-12.35, 1.98, 16.02], [-10.57, 3.97, 17.04], [-12.81, 0.0, 18.86], [-10.12, 1.98, 19.88], [-12.81, 3.97, 20.91], [-10.57, 0.0, 22.73], [-12.35, 1.98, 23.75], [-10.64, 4.0, 24.8], [-12.95, 0.21, 26.6], [-10.12, 1.95, 27.71], [-12.79, 4.13, 28.58], [-6.18, 5.84, 7.21], [-7.86, 1.9, 8.13], [-6.12, 3.88, 9.24], [-8.36, 5.94, 11.13], [-5.65, 1.98, 12.15], [-8.34, 3.97, 13.17], [-6.11, 0.0, 14.99], [-7.88, 1.98, 16.02], [-6.11, 3.97, 17.04], [-8.34, 0.0, 18.86], [-5.65, 1.98, 19.88], [-8.34, 3.97, 20.91], [-6.11, 0.0, 22.73], [-7.88, 1.98, 23.75], [-6.1, 3.97, 24.77], [-8.37, 0.06, 26.57], [-5.66, 1.87, 27.7], [-8.22, 3.89, 28.51], [-1.72, 5.84, 7.21], [-3.4, 1.9, 8.13], [-1.65, 3.88, 9.24], [-3.89, 5.94, 11.13], [-1.18, 1.98, 12.15], [-3.87, 3.97, 13.17], [-1.64, 0.0, 14.99], [-3.42, 1.98, 16.02], [-1.64, 3.97, 17.04], [-3.87, 0.0, 18.86], [-1.18, 1.98, 19.88], [-3.87, 3.97, 20.91], [-1.64, 0.0, 22.73], [-3.42, 1.98, 23.75], [-1.63, 3.96, 24.74], [-3.81, 5.91, 26.78], [-1.38, 2.07, 27.72], [-4.0, 3.91, 28.82], [-15.12, 5.84, 7.21], [-16.8, 1.9, 8.13], [-15.05, 3.88, 9.24], [-17.29, 5.94, 11.13], [-14.58, 1.98, 12.15], [-17.27, 3.97, 13.17], [-15.04, 0.0, 14.99], [-16.82, 1.98, 16.02], [-15.04, 3.97, 17.04], [-17.27, 0.0, 18.86], [-14.58, 1.98, 19.88], [-17.27, 3.97, 20.91], [-15.04, 0.0, 22.73], [-16.82, 1.98, 23.75], [-15.09, 4.0, 24.78], [-17.38, 0.21, 26.7], [-14.65, 2.12, 27.79], [-17.63, 4.23, 28.77], [-10.87, 1.36, 53.27], [-12.38, 5.44, 53.24], [-15.29, 3.21, 53.24], [-13.85, 1.34, 51.68], [-10.87, 4.31, 51.56], [-12.25, 2.91, 49.96], [-15.44, 5.71, 49.96], [-13.84, 4.31, 48.54], [-10.87, 1.34, 48.54], [-15.22, 2.71, 47.12], [-12.47, 5.92, 47.12], [-10.87, 4.31, 45.49], [-13.84, 1.34, 45.48], [-15.22, 5.91, 43.85], [-12.47, 2.71, 43.85], [-10.87, 1.33, 42.43], [-13.84, 4.31, 42.44], [-12.24, 5.68, 41.01], [-15.45, 2.94, 41.02], [-13.85, 1.34, 39.38], [-10.87, 4.31, 39.38], [-12.24, 2.94, 37.74], [-15.45, 5.68, 37.74], [-13.84, 4.31, 36.32], [-10.87, 1.34, 36.33], [-15.23, 2.73, 34.91], [-12.46, 5.88, 34.91], [-16.81, 4.36, 33.22], [-13.87, 1.31, 33.31], [-15.34, 0.16, 31.61], [-12.33, 2.45, 31.68], [-13.7, 4.4, 30.96], [-4.91, 1.36, 53.27], [-6.42, 5.44, 53.24], [-9.34, 3.21, 53.24], [-7.9, 1.34, 51.68], [-4.91, 4.31, 51.56], [-6.29, 2.91, 49.96], [-9.49, 5.71, 49.96], [-7.89, 4.31, 48.54], [-4.91, 1.34, 48.54], [-9.26, 2.71, 47.12], [-6.52, 5.92, 47.12], [-4.91, 4.31, 45.49], [-7.89, 1.34, 45.48], [-9.26, 5.91, 43.85], [-6.51, 2.71, 43.85], [-4.91, 1.33, 42.43], [-7.89, 4.31, 42.44], [-6.28, 5.68, 41.01], [-9.49, 2.94, 41.02], [-7.89, 1.34, 39.38], [-4.91, 4.31, 39.38], [-6.29, 2.94, 37.74], [-9.49, 5.68, 37.74], [-7.89, 4.31, 36.32], [-4.91, 1.34, 36.33], [-9.28, 2.75, 34.91], [-6.48, 5.87, 34.9], [-10.85, 4.34, 33.15], [-7.87, 1.35, 33.34], [-9.37, 0.23, 31.65], [-6.35, 2.48, 31.67], [-7.97, 4.24, 31.07], [-16.82, 1.36, 53.27], [-0.47, 5.44, 53.24], [-3.38, 3.21, 53.24], [-1.94, 1.34, 51.68], [-16.82, 4.31, 51.56], [-0.34, 2.91, 49.96], [-3.53, 5.71, 49.96], [-1.93, 4.31, 48.54], [-16.82, 1.34, 48.54], [-3.31, 2.71, 47.12], [-0.56, 5.92, 47.12], [-16.82, 4.31, 45.49], [-1.93, 1.34, 45.48], [-3.31, 5.91, 43.85], [-0.56, 2.71, 43.85], [-16.82, 1.33, 42.43], [-1.93, 4.31, 42.44], [-0.33, 5.68, 41.01], [-3.54, 2.94, 41.02], [-1.94, 1.34, 39.38], [-16.82, 4.31, 39.38], [-0.33, 2.94, 37.74], [-3.53, 5.68, 37.74], [-1.93, 4.31, 36.32], [-16.82, 1.34, 36.33], [-3.34, 2.75, 34.89], [-0.57, 5.91, 34.92], [-4.85, 4.38, 33.11], [-1.94, 1.36, 33.3], [-3.31, 0.16, 31.54], [-0.42, 2.55, 31.71], [-1.65, 4.49, 30.56]], "relaxed_positions_A": [[-10.65, 5.84, 7.21], [-12.33, 1.9, 8.13], [-10.58, 3.88, 9.24], [-12.83, 5.94, 11.13], [-10.12, 1.98, 12.15], [-12.81, 3.97, 13.17], [-10.57, 0.0, 14.99], [-12.35, 1.98, 16.02], [-10.57, 3.97, 17.04], [-12.81, 0.0, 18.86], [-10.12, 1.98, 19.88], [-12.81, 3.97, 20.91], [-10.57, 0.0, 22.73], [-12.35, 1.98, 23.75], [-10.6, 3.98, 24.8], [-12.9, 0.15, 26.52], [-10.15, 1.91, 27.62], [-12.81, 4.1, 28.55], [-6.18, 5.84, 7.21], [-7.86, 1.9, 8.13], [-6.12, 3.88, 9.24], [-8.36, 5.94, 11.13], [-5.65, 1.98, 12.15], [-8.34, 3.97, 13.17], [-6.11, 0.0, 14.99], [-7.88, 1.98, 16.02], [-6.11, 3.97, 17.04], [-8.34, 0.0, 18.86], [-5.65, 1.98, 19.88], [-8.34, 3.97, 20.91], [-6.11, 0.0, 22.73], [-7.88, 1.98, 23.75], [-6.09, 3.96, 24.77], [-8.37, 0.0, 26.53], [-5.64, 1.88, 27.64], [-8.3, 3.88, 28.5], [-1.72, 5.84, 7.21], [-3.4, 1.9, 8.13], [-1.65, 3.88, 9.24], [-3.89, 5.94, 11.13], [-1.18, 1.98, 12.15], [-3.87, 3.97, 13.17], [-1.64, 0.0, 14.99], [-3.42, 1.98, 16.02], [-1.64, 3.97, 17.04], [-3.87, 0.0, 18.86], [-1.18, 1.98, 19.88], [-3.87, 3.97, 20.91], [-1.64, 0.0, 22.73], [-3.42, 1.98, 23.75], [-1.63, 3.96, 24.76], [-3.8, 5.91, 26.73], [-1.31, 2.05, 27.67], [-3.97, 3.95, 28.79], [-15.12, 5.84, 7.21], [-16.8, 1.9, 8.13], [-15.05, 3.88, 9.24], [-17.29, 5.94, 11.13], [-14.58, 1.98, 12.15], [-17.27, 3.97, 13.17], [-15.04, 0.0, 14.99], [-16.82, 1.98, 16.02], [-15.04, 3.97, 17.04], [-17.27, 0.0, 18.86], [-14.58, 1.98, 19.88], [-17.27, 3.97, 20.91], [-15.04, 0.0, 22.73], [-16.82, 1.98, 23.75], [-15.07, 3.99, 24.79], [-17.34, 0.16, 26.66], [-14.61, 2.07, 27.7], [-17.63, 4.22, 28.78], [-10.88, 1.35, 53.27], [-12.39, 5.43, 53.25], [-15.3, 3.2, 53.25], [-13.86, 1.33, 51.69], [-10.88, 4.3, 51.56], [-12.26, 2.9, 49.96], [-15.46, 5.7, 49.96], [-13.86, 4.3, 48.54], [-10.88, 1.33, 48.55], [-15.23, 2.7, 47.12], [-12.49, 5.91, 47.13], [-10.88, 4.3, 45.5], [-13.86, 1.33, 45.49], [-15.23, 5.9, 43.86], [-12.48, 2.7, 43.86], [-10.88, 1.32, 42.44], [-13.86, 4.3, 42.44], [-12.25, 5.67, 41.02], [-15.46, 2.93, 41.02], [-13.86, 1.33, 39.39], [-10.88, 4.3, 39.38], [-12.25, 2.93, 37.75], [-15.46, 5.67, 37.75], [-13.86, 4.3, 36.33], [-10.88, 1.33, 36.33], [-15.25, 2.72, 34.92], [-12.48, 5.87, 34.92], [-16.83, 4.34, 33.24], [-13.89, 1.3, 33.33], [-15.35, 0.13, 31.61], [-12.35, 2.46, 31.69], [-13.73, 4.36, 30.91], [-4.93, 1.35, 53.27], [-6.44, 5.43, 53.25], [-9.35, 3.2, 53.25], [-7.91, 1.33, 51.69], [-4.93, 4.3, 51.56], [-6.31, 2.9, 49.96], [-9.5, 5.7, 49.96], [-7.9, 4.3, 48.54], [-4.92, 1.33, 48.55], [-9.28, 2.7, 47.12], [-6.53, 5.91, 47.13], [-4.93, 4.3, 45.5], [-7.9, 1.33, 45.49], [-9.28, 5.9, 43.86], [-6.53, 2.7, 43.86], [-4.92, 1.32, 42.44], [-7.9, 4.3, 42.44], [-6.3, 5.67, 41.02], [-9.51, 2.93, 41.02], [-7.9, 1.33, 39.39], [-4.92, 4.3, 39.38], [-6.3, 2.93, 37.75], [-9.5, 5.67, 37.75], [-7.9, 4.3, 36.33], [-4.92, 1.33, 36.33], [-9.29, 2.73, 34.92], [-6.49, 5.86, 34.91], [-10.86, 4.33, 33.2], [-7.88, 1.34, 33.35], [-9.37, 0.2, 31.65], [-6.37, 2.48, 31.66], [-7.97, 4.23, 31.05], [-16.84, 1.35, 53.27], [-0.48, 5.43, 53.25], [-3.39, 3.2, 53.25], [-1.95, 1.33, 51.69], [-16.84, 4.3, 51.56], [-0.35, 2.9, 49.96], [-3.54, 5.7, 49.96], [-1.95, 4.3, 48.54], [-16.83, 1.33, 48.55], [-3.32, 2.7, 47.12], [-0.58, 5.91, 47.13], [-16.84, 4.3, 45.5], [-1.95, 1.33, 45.49], [-3.32, 5.9, 43.86], [-0.57, 2.7, 43.86], [-16.84, 1.32, 42.44], [-1.95, 4.3, 42.44], [-0.34, 5.67, 41.02], [-3.55, 2.93, 41.02], [-1.95, 1.33, 39.39], [-16.84, 4.3, 39.38], [-0.34, 2.93, 37.75], [-3.55, 5.67, 37.75], [-1.95, 4.3, 36.33], [-16.83, 1.33, 36.33], [-3.35, 2.73, 34.9], [-0.58, 5.9, 34.93], [-4.87, 4.36, 33.15], [-1.95, 1.33, 33.31], [-3.32, 0.12, 31.54], [-0.47, 2.56, 31.7], [-1.76, 4.39, 30.46]], "largest_force_eV_per_A": 0.015}, "notes_on_the_results": {"known_limit": "Our DFT code often warns that a k-mesh, which is shifted off Γ, lacks the crystal's symmetry. For 107 bulk crystals with that warning, the HSE06 gaps were within 0.1 eV of VASP's. Its effect on the slabs is untested. ", "warnings": ["Cu₂CdSiTe₄'s bare levels, and so the dipole, are those of its partly filled plane, and may be far from a real surface's. So may the line-up, where the crystals hardly bond.", "In r²SCAN's narrower gaps the two crystals' bands overlap, so charge that passes between them may make the offsets too small.", "Alone, the slab of Cu₂CdSiTe₄ has rearranged, moving an atom of Cu by 1.4 Å, much as in the joined cell. Its bare levels are that slab's, and the work is measured against it."]}, "run_times": ["structure search with the learned potential PET-MAD and D3 (168 atoms): 181 s on 16 vCPUs (Intel Xeon).", "r²SCAN+rVV10 potentials and edges of a bulk crystal in our DFT code, 2 runs (3 to 8 atoms): 4 to 8 s each on 16 vCPUs (AMD EPYC).", "HSE06 band edges of a bulk crystal in our DFT code, 2 runs (3 to 8 atoms): 7 to 15 s each on 16 vCPUs (AMD EPYC).", "r²SCAN+rVV10 relaxation of a slab in our DFT code, 3 runs (72 to 168 atoms): 158 to 1,616 s each on 16 vCPUs (Intel Xeon).", "r²SCAN+rVV10 single point of a slab in our DFT code, 3 runs (72 to 168 atoms): 153 to 390 s each on 16 vCPUs (Intel Xeon)."]}